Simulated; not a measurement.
{"series": "Adsorption of aniline on metals with adsorbed O", "what_changes": "the metal, with its usual cover of O", "about": "These values are gathered from the members' own records, and the series may have further members that aren't given here. A pair of members is compared in the methods that have both. The methods disagree on it if two put it in opposite orders, each by more than any stated margin, and it's otherwise too close to tell if one is within that margin. Signs are counted likewise. A percentage is null where the mean size is within the margin. Agreement between methods doesn't show that they're right.", "quantities": [{"quantity": "adsorption energy, in eV", "methods_and_checks": ["Plane-wave PAW DFT, with one adsorbate in a periodic slab's cell. A learned potential proposed the poses, r²SCAN+rVV10 relaxed the best, and the other functionals took its lowest structure, which they relaxed again on metals and left as it was elsewhere, so another form may be lower in them. Each value is for the lowest structure found in which the adsorbate stays whole, counted from the clean slab and the free adsorbate, and is negative for binding. A member that reacted in every start, or in effect in its lowest structure, is missing. Reactions weren't searched for and no barrier was calculated, so a member with no remark on a lower product may be only metastable too. Members can also differ in their cell, as each one's coverage shows, and unlike surfaces in their slab's thickness and in how fully they're ended."], "members": [{"member": "Mo(110), with half a layer of O in threefold hollows (2×1)", "note": "0.9 per nm²; N bonded to the surface's Mo at 2.40 Å; its class is unchecked against measurements", "r²SCAN+rVV10": -1.38, "rev-vdW-DF2": -1.22, "vdW-DF2": -1.03}, {"member": "Ru(0001), with a quarter layer of O in hcp hollows (2×2)", "note": "1.0 per nm²; N bonded to the surface's Ru at 2.23 Å, hydrogen-bonded; its class is unchecked against measurements", "r²SCAN+rVV10": -1.77, "rev-vdW-DF2": -1.56, "vdW-DF2": -1.25}, {"member": "W(110), with half a layer of O in threefold hollows (2×1)", "note": "0.9 per nm²; N bonded to the surface's W at 2.36 Å; its class is unchecked against measurements", "r²SCAN+rVV10": -1.35, "rev-vdW-DF2": -1.19, "vdW-DF2": -0.98}, {"member": "Ir(111), with a quarter layer of O in fcc hollows (2×2)", "note": "1.0 per nm²; C bonded to the surface's Ir at 2.13 Å, with 2 Ir–O bonds of the slab opened; its class is unchecked against measurements", "r²SCAN+rVV10": -2.12, "rev-vdW-DF2": -1.77, "vdW-DF2": -0.11}, {"member": "Pt(111), with a quarter layer of O in fcc hollows (2×2)", "note": "0.9 per nm²; C bonded to the surface's Pt at 2.05 Å, with 4 Pt–O bonds of the slab opened; its class is unchecked against measurements", "r²SCAN+rVV10": -2.03, "rev-vdW-DF2": -1.69, "vdW-DF2": 0.24}], "agreement": {"margin": 0.05, "all methods": {"on_each_member's_sign": {"agree": 4, "disagree": 1}, "on_each_pair's_order": {"agree": 3, "disagree": 6, "too_close_to_tell": 1}}, "rev-vdW-DF2 against r²SCAN+rVV10": {"on_each_member's_sign": {"agree": 5, "disagree": 0}, "on_each_pair's_order": {"agree": 9, "disagree": 0, "too_close_to_tell": 1}, "mean_difference": 0.244, "mean_absolute_difference_as_percent_of_the_mean_size": 14.1, "mean_absolute_difference_in_changes_between_members_as_percent_of_their_mean_size": 25.6}, "vdW-DF2 against r²SCAN+rVV10": {"on_each_member's_sign": {"agree": 4, "disagree": 1}, "on_each_pair's_order": {"agree": 3, "disagree": 6, "too_close_to_tell": 1}, "mean_difference": 1.1, "mean_absolute_difference_as_percent_of_the_mean_size": 63.8, "mean_absolute_difference_in_changes_between_members_as_percent_of_their_mean_size": 250.2}}}]}